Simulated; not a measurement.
{"formula": "La3Si5", "space_group": "Cmcm", "property": "Bader charges", "method": {"name": "r²SCAN, with Bader's analysis of the density", "program": "our DFT code", "known_error": "In our tests on over 100 crystals, our DFT code's and VASP's mean charges of an element differed by 0.01 e in the median, and by about 0.3 e at most, in perchlorates, where our DFT code's match a calculation with all the electrons."}, "notes": ["Sites are numbered by element in the order of the structure's list, and are given only where an element's atoms differ by 0.05 e or more.", "A Bader charge is not an oxidation state: in a salt it's usually smaller, and in an alloy it also counts how the atoms share the space.", "Our own script averages the atoms' charges, and gives any maximum of the density on a bond between two like atoms of a non-metal or metalloid to those atoms.", "Electrons between the atoms, as in an electride, count as an atom's unless the density has a maximum there."], "caution": "The crystal's structure or ground state is in some doubt; see the notes after the results.", "structure": {"cell": {"a": 9.607, "b": 7.886, "c": 9.565}, "sites": [["La", "4c", 0, 0.1577, 0.25], ["La", "8e", 0.2911, 0, 0], ["Si", "4c", 0, 0.566, 0.25], ["Si", "8f", 0, 0.1978, 0.5671], ["Si", "8g", 0.1842, 0.7864, 0.25]], "relaxed_in": "r²SCAN", "starting_structure": "a guess, made by putting other elements into another crystal's structure, and relaxing or resizing it with learned potentials"}, "values": {"mean_charges_e": {"La": 1.35, "Si": -0.81}, "charges_of_unlike_sites_e": {"Si1": -0.73, "Si2": -0.8, "Si3": -0.87}, "mean_basin_volumes_Å3": {"La": 22.8, "Si": 22.5}}, "ground_state": {"method": "r²SCAN", "program": "our DFT code", "energy_above_hull_meV_per_atom": 50, "magnetic_order": "none"}, "notes_on_the_results": {"notes": ["The remaining notes are on the crystal's structure and ground state.", "The crystal lies 50 meV per atom above another structure of this formula, one built by analogy with a form of Sm₃Ge₅, in space group P-62c."]}, "run_times": {"this_property": ["Our DFT code, r²SCAN single point with Bader charges (16 atoms, 256 k-points): 27 s on 16 vCPUs (Intel Xeon)."]}}